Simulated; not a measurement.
{"material": "I4/mcm Ni₂B(211) on Pnma SrCaGe(001)", "family": "metals on semiconductors and insulators", "design": {"substrate": "SrCaGe", "film": "Ni2B", "fit": 1}, "method": "One abrupt interface between two stoichiometric slabs in vacuum, at 0 K, with the film strained to the substrate. Indices are on the axes of each space group's standard setting. Each crystal was relaxed beforehand in r²SCAN+rVV10 in VASP. The learned potential PET-MAD ranked its faces and endings, and with D3 chose the arrangement, and but for magnetic metals and some other magnets set the film's thinning and inner displacements and each slab's far face, which DFT holds as they are. r²SCAN+rVV10 in our DFT code (PAW, 480 eV, dipole correction) relaxed up to 6 Å on each side of the interface, and the same atoms of each slab alone, for up to three pairs of endings. The values are those of the pair with the highest work of separation less the cost of its two cuts, which is the potential's less what the bare slabs gain in DFT. Band edges are those of the unstrained bulk crystals in HSE06, plus any spin–orbit shift from r²SCAN in VASP, lined up by the atoms' potentials in each slab's middle, and followed to the interface along any field there.", "check_against_measurements": {"summary": "The barriers were compared with published measurements on 249 pairs, whatever face was measured and with a pair's two barriers related by its measured gap, and were 0.45 eV off for electrons and 0.53 for holes (root mean square), with the largest misses on wide gaps. Their differences between two substrates under one metal beat predicting none, though for electrons only narrowly without the gaps of over 5 eV, but those between two metals on one substrate didn't: they were 0.44 eV off against 0.38, though 70% of those measured at 0.2 eV or more had the right sign. The works were compared with those of 62 pairs, mostly from liquid drops on ceramics or glass and then raised by 28% (the median by which the solid metals' calculated surface energies exceed their liquids' measured surface tensions), and were 0.76 J/m² too high on average, most of all on nitrides, SiC and diamond, and their differences were worse than predicting none (1.04 against 0.54 J/m²). The dipole is unchecked. Where two metals' barriers were calculated to differ by 0.65 eV or more, the measured difference was typically a third of that, so a ranking of metals is the calculation's, and may not hold in real contacts. The 25 electron barriers that were calculated at 0.6 eV or less, with 1.5 eV or more for holes, were 0.5 eV too low on average. About a fifth of the library was added after this comparison: most of its magnets, ordered alloys and semimetals, every crystal of over 24 atoms, and those with Pr, Nd or a noble gas. Eleven electron barriers with those metals, seven of them Cr's, were then 0.77 eV off, or 0.43 without Cr on BN, which was 2.2 eV too low. Three more were stopped unfinished.", "properties": {"electron barrier": {"bar": "missed, with an error in a change of substrate of 0.63 eV, against a bar of 0.40 and 1.31 for predicting no change", "least_change_taken_as_resolved": "0.65 eV"}, "hole barrier": {"bar": "missed, with an error in a change of substrate of 0.80 eV, against a bar of 0.40 and 1.71 for predicting no change", "least_change_taken_as_resolved": "0.8 eV"}}, "failed": {"a barrier's change between two metals on one substrate": "an error of 0.44 eV, against a bar of 0.40 and 0.38 for predicting no change", "work of separation": "an error in a change of 1.04 J/m², against a bar of 0.45 and 0.54 for predicting no change"}}, "known_limit": "Against measurements of liquid metals on crystals with a gap, this method's works of separation did worse than predicting no change. They are those of ideal, clean faces, and can be many times the measured ones, above all on diamond, SiC and nitrides.", "warnings": ["Nothing tests how far the two crystals would react in time, or whether this interface could be grown. Other faces, endings or oxygen contents can give very different values."], "caution": "Some of these results are doubtful; see the notes after them.", "substrate": {"formula": "SrCaGe", "space_group": "Pnma", "lattice_lengths_A": [8.089, 4.923, 9.116], "face": "(001)", "cells_in_the_ending": 1, "outer_planes_before_relaxing": "Sr, CaGe at 0.8 Å, CaGe at 2.5 Å", "on_the_relaxed_bare_face": "each element's outermost atom lies at a depth of 0.0 Å for Sr, 0.8 Å for Ca and 0.8 Å for Ge", "hse06_gap_eV": 0.86, "r2scan_rvv10_gap_without_spin_orbit_coupling_eV": 0.73, "spin_orbit_coupling_included": true, "bare_ionisation_energy_eV": 2.68, "bare_electron_affinity_eV": 1.83}, "film": {"formula": "Ni2B", "space_group": "I4/mcm", "lattice_lengths_A": [4.922, 4.922, 4.195], "face": "(211)", "cells_in_the_ending": 1, "outer_planes_before_relaxing": "NiB, Ni₂ at 0.5 Å, NiB at 0.9 Å, NiB at 2.0 Å", "on_the_relaxed_bare_face": "each element's outermost atom lies at a depth of 0.0 Å for B and 0.1 Å for Ni", "note": "The lattice lengths are the unstrained crystal's, and the bare levels the strained film's.", "bare_work_function_eV": 5.3}, "fit": "3 cells of Ni₂B(211) on 2 of SrCaGe(001), with [1-31] along [100], in 79.6 Å² and 168 atoms; the film is strained by +4.5% and −2.6% in the plane and −0.3% along its normal", "values": {"electron_barrier_eV": 0.73, "hole_barrier_eV": 0.12, "work_of_separation_J_per_m2": 2.27, "shortest_distance_across_A": 2.25, "interface_dipole_eV": 2.74}, "standard_errors": {"electron_barrier_eV": 0.2, "hole_barrier_eV": 0.2, "interface_dipole_eV": 0.2}, "definitions": {"electron_barrier_eV": "The substrate's conduction edge less the Fermi level.", "hole_barrier_eV": "The Fermi level less the substrate's valence edge.", "work_of_separation_J_per_m2": "The energy to part the interface into two relaxed slabs, with the film still strained.", "shortest_distance_across_A": "The shortest distance between an atom of the substrate and one of the film.", "interface_dipole_eV": "How far joining raises the film's levels against the substrate's, from where a common vacuum level puts them.", "standard_errors": "Rough allowances for tied endings, a field in a slab, charge in r²SCAN's bands or a semimetal's gap on the k-mesh. They aren't statistical, and leave out the method's own error."}, "search": ["the learned potential PET-MAD, with D3's dispersion, relaxed 32 placings, and has a work of separation of 2.38 J/m² for this one", "SrCaGe ends, before relaxing and in one cell of its face, in Sr, CaGe at 0.8 Å, CaGe at 2.5 Å", "Ni₂B ends, before relaxing and in one cell of its face, in NiB, Ni₂ at 0.5 Å, NiB at 0.9 Å, NiB at 2.0 Å"], "other_endings": [], "bonding": "shortest distance across 2.25 Å (B–Ge, the film's atom first); contacts within 1.17 times their covalent radii and 0.7 Å of both atoms' shortest: B–Ge 1.3 per nm² at 2.25 Å, Ni–Ge 6.3 per nm² at 2.38–2.55 Å, B–Sr 3.8 per nm² at 2.67–3.02 Å, B–Ca 5.0 per nm² at 2.72–2.93 Å, Ni–Sr 7.5 per nm² at 2.75–3.21 Å, Ni–Ca 15.1 per nm² at 2.90–3.36 Å", "structure": {"cell_A": [[0.0, 8.089, 0.0], [-9.845, 0.0, 0.0], [0.0, 0.0, 48.0]], "symbols": "Sr Ge Ca Ca Ge Sr Sr Ge Ca Ca Ge Sr Sr Ge Ca Ca Ge Sr Sr Ge Ca Ca Ge Sr Sr Ge Ca Ca Ge Sr Sr Ge Ca Ca Ge Sr Sr Ge Ca Ca Ge Sr Sr Ge Ca Ca Ge Sr Sr Ge Ca Ca Ge Sr Sr Ge Ca Ca Ge Sr B Ni Ni Ni Ni B B Ni Ni Ni Ni B B Ni Ni Ni Ni B B Ni Ni Ni Ni B B Ni Ni Ni Ni B B Ni Ni Ni Ni B B Ni Ni Ni Ni B B Ni Ni Ni Ni B B Ni Ni Ni Ni B B Ni Ni Ni Ni B B Ni Ni Ni Ni B B Ni Ni Ni Ni B B Ni Ni Ni Ni B B Ni Ni Ni Ni B B Ni Ni Ni Ni B B Ni Ni Ni Ni B B Ni Ni Ni Ni B B Ni Ni Ni Ni B", "substrate_atoms": 60, "positions_from_the_learned_potential_A": [[-1.23, 3.72, 7.45], [-3.69, 1.97, 8.28], [-3.7, 7.1, 8.26], [-1.23, 1.13, 9.75], [-1.24, 6.14, 9.88], [-3.69, 3.94, 10.68], [-3.69, 7.97, 11.95], [-1.23, 2.16, 12.64], [-1.23, 5.24, 12.93], [-3.69, 2.85, 14.28], [-3.69, 5.93, 14.57], [-1.23, 0.17, 15.24], [-1.23, 4.22, 16.53], [-3.69, 1.89, 17.19], [-3.69, 6.89, 17.48], [-1.23, 1.19, 18.84], [-1.23, 6.2, 19.13], [-3.69, 3.87, 19.79], [-3.69, 7.91, 21.09], [-1.23, 2.16, 21.75], [-1.23, 5.24, 22.04], [-3.69, 2.85, 23.4], [-3.69, 5.93, 23.69], [-1.25, 0.14, 24.65], [-1.33, 4.45, 25.38], [-3.72, 1.88, 26.18], [-3.86, 7.63, 28.11], [-1.01, 1.38, 28.16], [-1.16, 6.45, 28.25], [-3.39, 4.04, 28.31], [-6.15, 3.72, 7.45], [-8.62, 1.97, 8.28], [-8.62, 7.1, 8.26], [-6.15, 1.13, 9.75], [-6.16, 6.14, 9.88], [-8.62, 3.94, 10.68], [-8.61, 7.97, 11.95], [-6.15, 2.16, 12.64], [-6.15, 5.24, 12.93], [-8.61, 2.85, 14.28], [-8.61, 5.93, 14.57], [-6.15, 0.17, 15.24], [-6.15, 4.22, 16.53], [-8.61, 1.89, 17.19], [-8.61, 6.89, 17.48], [-6.15, 1.19, 18.84], [-6.15, 6.2, 19.13], [-8.61, 3.87, 19.79], [-8.61, 7.91, 21.09], [-6.15, 2.16, 21.75], [-6.15, 5.24, 22.04], [-8.61, 2.85, 23.4], [-8.61, 5.93, 23.69], [-6.09, 0.2, 24.51], [-6.09, 4.41, 25.51], [-8.55, 1.84, 26.15], [-8.23, 7.41, 27.78], [-6.31, 1.99, 28.22], [-6.16, 5.49, 28.7], [-9.01, 4.18, 28.06], [-1.81, 3.25, 40.55], [-5.28, 2.22, 40.43], [-3.64, 4.36, 40.36], [-1.37, 5.19, 40.29], [-2.94, 1.73, 39.97], [-3.35, 6.27, 39.99], [-4.62, 1.31, 38.8], [-1.63, 3.19, 38.56], [-9.81, 5.14, 38.34], [-4.31, 3.33, 38.34], [-2.65, 5.29, 38.03], [-2.87, 1.72, 37.88], [-1.05, 2.13, 36.86], [-4.57, 1.32, 36.71], [-2.91, 3.26, 36.41], [-0.71, 4.14, 36.37], [-2.31, 0.68, 36.09], [-2.53, 5.25, 35.93], [-0.74, 5.67, 34.94], [-0.95, 2.13, 34.77], [-2.55, 6.77, 34.48], [-3.62, 2.24, 34.46], [-1.98, 4.21, 34.14], [-2.19, 0.67, 33.98], [-3.72, 3.8, 33.07], [-0.61, 5.64, 32.78], [-2.22, 2.19, 32.53], [-3.29, 5.78, 32.49], [-4.93, 2.3, 32.35], [-1.85, 4.22, 32.04], [-9.77, 4.64, 30.96], [-3.57, 3.75, 31.04], [-1.95, 5.68, 30.47], [-2.92, 1.2, 30.47], [-1.21, 3.22, 30.4], [-4.71, 2.25, 30.38], [-5.09, 5.95, 40.55], [-8.56, 4.92, 40.43], [-6.93, 7.06, 40.36], [-4.65, 7.89, 40.29], [-6.22, 4.43, 39.97], [-6.64, 0.88, 39.99], [-7.91, 4.01, 38.8], [-4.92, 5.89, 38.56], [-3.25, 7.84, 38.34], [-7.59, 6.02, 38.34], [-5.93, 7.98, 38.03], [-6.15, 4.42, 37.88], [-4.33, 4.83, 36.86], [-7.85, 4.02, 36.71], [-6.19, 5.96, 36.41], [-3.99, 6.84, 36.37], [-5.59, 3.38, 36.09], [-5.81, 7.94, 35.93], [-4.02, 0.28, 34.94], [-4.24, 4.85, 34.78], [-5.84, 1.38, 34.5], [-6.92, 4.95, 34.46], [-5.26, 6.91, 34.15], [-5.51, 3.4, 34.02], [-6.95, 6.49, 32.98], [-3.89, 0.23, 32.81], [-5.53, 4.9, 32.52], [-6.6, 0.38, 32.53], [-8.18, 5.03, 32.31], [-5.22, 6.9, 32.06], [-3.27, 7.35, 30.95], [-6.91, 6.53, 30.84], [-5.2, 0.32, 30.55], [-6.13, 3.83, 30.42], [-4.56, 5.91, 30.4], [-8.01, 5.0, 30.37], [-8.38, 0.55, 40.55], [-2.0, 7.62, 40.43], [-0.36, 1.66, 40.36], [-7.94, 2.49, 40.29], [-9.5, 7.13, 39.97], [-0.07, 3.58, 39.99], [-1.34, 6.7, 38.8], [-8.2, 0.49, 38.56], [-6.53, 2.44, 38.34], [-1.03, 0.63, 38.34], [-9.21, 2.59, 38.03], [-9.44, 7.11, 37.88], [-7.61, 7.53, 36.86], [-1.28, 6.71, 36.71], [-9.47, 0.56, 36.41], [-7.27, 1.44, 36.37], [-8.87, 6.07, 36.09], [-9.09, 2.55, 35.93], [-7.3, 2.98, 34.94], [-7.52, 7.52, 34.76], [-9.12, 4.09, 34.49], [-0.35, 7.65, 34.43], [-8.55, 1.5, 34.15], [-8.79, 6.09, 34.0], [-0.41, 1.09, 32.99], [-7.19, 2.93, 32.82], [-8.82, 7.56, 32.46], [-0.0, 3.07, 32.54], [-1.64, 7.7, 32.22], [-8.5, 1.49, 32.07], [-6.52, 1.92, 30.99], [-0.32, 1.07, 30.89], [-8.43, 3.01, 30.6], [-9.5, 6.57, 30.32], [-7.84, 0.58, 30.39], [-1.57, 7.68, 30.14]], "relaxed_positions_A": [[-1.23, 3.72, 7.45], [-3.69, 1.97, 8.28], [-3.7, 7.1, 8.26], [-1.23, 1.13, 9.75], [-1.24, 6.14, 9.88], [-3.69, 3.94, 10.68], [-3.69, 7.97, 11.95], [-1.23, 2.16, 12.64], [-1.23, 5.24, 12.93], [-3.69, 2.85, 14.28], [-3.69, 5.93, 14.57], [-1.23, 0.17, 15.24], [-1.23, 4.22, 16.53], [-3.69, 1.89, 17.19], [-3.69, 6.89, 17.48], [-1.23, 1.19, 18.84], [-1.23, 6.2, 19.13], [-3.69, 3.87, 19.79], [-3.69, 7.91, 21.09], [-1.23, 2.16, 21.75], [-1.23, 5.24, 22.04], [-3.69, 2.85, 23.4], [-3.69, 5.93, 23.69], [-1.25, 0.16, 24.59], [-1.34, 4.49, 25.37], [-3.74, 1.87, 26.21], [-3.88, 7.63, 28.13], [-1.06, 1.37, 28.11], [-1.17, 6.47, 28.32], [-3.39, 4.03, 28.36], [-6.15, 3.72, 7.45], [-8.62, 1.97, 8.28], [-8.62, 7.1, 8.26], [-6.15, 1.13, 9.75], [-6.16, 6.14, 9.88], [-8.62, 3.94, 10.68], [-8.61, 7.97, 11.95], [-6.15, 2.16, 12.64], [-6.15, 5.24, 12.93], [-8.61, 2.85, 14.28], [-8.61, 5.93, 14.57], [-6.15, 0.17, 15.24], [-6.15, 4.22, 16.53], [-8.61, 1.89, 17.19], [-8.61, 6.89, 17.48], [-6.15, 1.19, 18.84], [-6.15, 6.2, 19.13], [-8.61, 3.87, 19.79], [-8.61, 7.91, 21.09], [-6.15, 2.16, 21.75], [-6.15, 5.24, 22.04], [-8.61, 2.85, 23.4], [-8.61, 5.93, 23.69], [-6.1, 0.19, 24.47], [-6.12, 4.42, 25.49], [-8.53, 1.82, 26.16], [-8.25, 7.42, 27.75], [-6.3, 2.01, 28.21], [-6.2, 5.49, 28.76], [-9.06, 4.14, 28.09], [-1.8, 3.23, 40.59], [-5.27, 2.2, 40.47], [-3.63, 4.34, 40.4], [-1.36, 5.17, 40.33], [-2.93, 1.71, 40.01], [-3.34, 6.25, 40.03], [-4.61, 1.29, 38.84], [-1.62, 3.17, 38.59], [-9.8, 5.12, 38.38], [-4.3, 3.31, 38.38], [-2.64, 5.26, 38.07], [-2.86, 1.7, 37.92], [-1.03, 2.11, 36.9], [-4.56, 1.3, 36.75], [-2.9, 3.24, 36.45], [-0.7, 4.12, 36.41], [-2.3, 0.66, 36.13], [-2.52, 5.23, 35.97], [-0.73, 5.65, 34.98], [-0.94, 2.11, 34.81], [-2.55, 6.76, 34.52], [-3.61, 2.23, 34.49], [-1.96, 4.19, 34.18], [-2.18, 0.66, 34.02], [-3.69, 3.79, 33.11], [-0.61, 5.62, 32.83], [-2.22, 2.17, 32.56], [-3.3, 5.78, 32.51], [-4.93, 2.31, 32.38], [-1.87, 4.21, 32.11], [-9.75, 4.65, 30.97], [-3.57, 3.76, 31.08], [-1.92, 5.68, 30.53], [-2.92, 1.23, 30.48], [-1.2, 3.23, 30.45], [-4.71, 2.25, 30.41], [-5.08, 5.92, 40.59], [-8.55, 4.9, 40.47], [-6.92, 7.04, 40.4], [-4.64, 7.86, 40.33], [-6.21, 4.41, 40.01], [-6.62, 0.86, 40.03], [-7.9, 3.98, 38.84], [-4.9, 5.86, 38.59], [-3.24, 7.81, 38.38], [-7.58, 6.0, 38.38], [-5.92, 7.96, 38.07], [-6.14, 4.4, 37.92], [-4.32, 4.81, 36.9], [-7.84, 4.0, 36.75], [-6.18, 5.94, 36.45], [-3.98, 6.82, 36.41], [-5.58, 3.36, 36.13], [-5.8, 7.92, 35.97], [-4.01, 0.26, 34.98], [-4.22, 4.83, 34.81], [-5.83, 1.37, 34.54], [-6.92, 4.94, 34.49], [-5.26, 6.89, 34.19], [-5.5, 3.39, 34.06], [-6.95, 6.49, 33.03], [-3.88, 0.23, 32.86], [-5.53, 4.89, 32.56], [-6.6, 0.39, 32.56], [-8.18, 5.03, 32.34], [-5.21, 6.91, 32.11], [-3.27, 7.36, 30.99], [-6.9, 6.53, 30.88], [-5.18, 0.32, 30.61], [-6.1, 3.82, 30.47], [-4.56, 5.93, 30.43], [-8.0, 5.0, 30.38], [-8.37, 0.53, 40.59], [-1.99, 7.6, 40.47], [-0.35, 1.64, 40.4], [-7.93, 2.47, 40.33], [-9.49, 7.11, 40.01], [-0.06, 3.56, 40.03], [-1.33, 6.68, 38.84], [-8.19, 0.47, 38.59], [-6.52, 2.42, 38.38], [-1.02, 0.61, 38.38], [-9.2, 2.57, 38.07], [-9.43, 7.09, 37.92], [-7.6, 7.51, 36.9], [-1.27, 6.69, 36.75], [-9.46, 0.54, 36.45], [-7.26, 1.42, 36.41], [-8.86, 6.05, 36.13], [-9.08, 2.53, 35.97], [-7.29, 2.96, 34.98], [-7.52, 7.51, 34.8], [-9.12, 4.07, 34.53], [-0.34, 7.63, 34.46], [-8.53, 1.49, 34.19], [-8.78, 6.08, 34.03], [-0.39, 1.07, 33.02], [-7.18, 2.93, 32.86], [-8.82, 7.55, 32.5], [-0.0, 3.07, 32.56], [-1.63, 7.7, 32.24], [-8.5, 1.48, 32.12], [-6.5, 1.91, 31.02], [-0.32, 1.06, 30.91], [-8.41, 3.01, 30.64], [-9.49, 6.58, 30.35], [-7.83, 0.6, 30.41], [-1.58, 7.7, 30.16]], "largest_force_eV_per_A": 0.017}, "notes_on_the_results": {"warnings": ["The Fermi level has reached r²SCAN's own valence band, whose carriers hold it back, so the barriers are less sure. The edges are read just behind the relaxed atoms.", "The joined cell has rearranged, moving an atom of Ca in SrCaGe by 1.7 Å, and another search could end elsewhere."]}, "run_times": ["structure search with the learned potential PET-MAD and D3 (168 atoms): 487 s on 16 vCPUs (AMD EPYC).", "r²SCAN+rVV10 potentials and edges of a bulk crystal in our DFT code (12 atoms): 16 s on 16 vCPUs (AMD EPYC).", "HSE06 band edges of a bulk crystal in our DFT code (12 atoms): 9 s on 16 vCPUs (AMD EPYC).", "r²SCAN+rVV10 relaxation of a slab in our DFT code, 3 runs (60 to 168 atoms): 27 to 511 s each on 16 vCPUs (AMD EPYC, Intel Xeon).", "r²SCAN+rVV10 single point of a slab in our DFT code (168 atoms): 534 s on 60 vCPUs (Intel Xeon).", "r²SCAN+rVV10 single point of a slab in our DFT code, 2 runs (60 to 108 atoms): 84 to 228 s each on 16 vCPUs (AMD EPYC, Intel Xeon)."]}